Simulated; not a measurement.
{"reaction": "InHF2 + H2 → InH2F + HF", "what": "Hydrogenolysis in the gas: one H of H2 takes the place of F on In, and that leaves with the other.", "about": "One reaction of two uncharged molecules in the gas. The first is a precursor for atomic layer or chemical vapour deposition, a fragment of one or the product of its earlier exchanges, and the other a co-reactant, etchant, by-product or radical that it may meet. Such reactions run where doses overlap, and are only analogues of those on a surface. The reaction was listed by rule, so the same pair may react faster in another way, and its molecules may never have been made. Each is taken as a monomer, though some, such as BH3 and many of Al's, dimerise. Formulas show which atoms are joined, and no multiple bonds.", "method": {"program": "PySCF 2.15.1, in Gaussian basis sets with density fitting. Elements beyond Kr have scalar-relativistic core potentials, and lighter ones no relativity.", "search": "The learned potential OrbMol-v2 searched each molecule's shapes, conformers and spins. It sought the path from random guesses with the bonds half made, and by drawing the free molecules together, and followed each saddle down on both sides. Isomers of one complex are taken to interconvert freely.", "structures": "The lowest few forms of each molecule and the lowest path's saddles were relaxed in ωB97X-D3(BJ), in def2-TZVP with def2-SVP on C and H. So were that path's intermediates, and the reactants' complex and the deepest one where the potential binds them by over 34 kJ/mol, in one whole spin. That functional also gave the harmonic vibrations (by finite differences), the dipoles, the Mayer bond orders and the Hirshfeld charges, whose free atoms are spherical, spin-restricted Hartree–Fock ones.", "energies": "Single points on those structures in def2-TZVPD, with no counterpoise correction. ωB97M-V is the main method, and each molecule has the spin that is lowest in it. Open shells are unrestricted, and so is a singlet saddle, pair's complex or molecule with a partly filled d shell, where ωB97X-D3(BJ) finds that lower. Those states were tested for stability only in that functional, from which the others start. The d⁰ molecules of Cr, Ru and Os were tested too, unless a doubt says otherwise, but are taken as open shells only where all four functionals prefer that by 8 kJ/mol or more, since exact exchange favours it. Other singlet molecules are restricted and untested. r²SCAN has no exact exchange, and usually puts barriers too low. Spin–orbit coupling is left out, but for the levels of free O, OH and halogen atoms, which are from separate first-order PBE0 runs in our DFT code.", "CCSD(T)": "On restricted Hartree–Fock orbitals with a frozen core, in def2-TZVPP, plus MP2's change on going to def2-QZVPP. It isn't extrapolated to a complete basis. Transition metals' outer s and p shells, and the d shells of Ga to Br and In to I, are correlated in these valence bases with no counterpoise correction, which overbinds their saddles and complexes (by up to 26 kJ/mol, or 39%, in a few tests in MP2).", "thermal_terms": "Ideal gases at 1 bar, of rigid rotors with unscaled harmonic vibrations, each in one conformer. The entropy of modes under about 100 cm⁻¹ is damped by Grimme's formula. All the methods share these terms.", "rates": "Transition-state theory from the free reactants over each saddle, with Eckart's tunnelling. That is in series with their meeting, as hard spheres 5 Å across, and with the products' parting, by detailed balance with such a meeting (or for a single product, with its falling apart at kT/h). They're forward rates, in the limit of high pressure, with any complex in a steady state. An error of 10 kJ/mol changes one eightfold at 300 °C. The shared entropies' error can be tenfold too, and isn't in the spread."}, "known_errors": ["Against measurements on small molecules, ωB97M-V missed three of our five marks. Its reaction enthalpies are off by 7 kJ/mol on average (8%) in 27 cases with no transition metal, which passed, and by 20 (24%) in 14 with one, which missed. Its 16 rates of abstraction are off threefold on average, which passed. Its 12 other rates are off twentyfold, and their changes between like cases by 106%, which missed. The worst are its only two of transition metals: Ti(NMe2)4 with NH3 is ten million times too slow, for no known reason, and Fe(CO)4 with H2, which changes spin, 20,000 times too fast. Its 20 activation energies are off by 7 kJ/mol (42%), which missed. In that order CCSD(T), which lacks that Ti case, is off by 6%, 16%, elevenfold, eightfold and 21%. Four more cases have no calculated rate. Nearly all the rates are of silanes and germanes, and none is of Mo, W, Ru, Rh or Ir, nor of an exchange between centres, a silylation, an addition to an oxo or a transfer of O.", "In 47 random cases with a rate, most of them small, a separate search from other random starts gave one over ten times higher in 1 (2%), by 300,000 times, and over ten times lower in 2.", "DFT refines only the potential's lowest saddle for a stage, unless that fails. "], "molecules": {"InHF2": {"spin": "singlet", "reacting_bonds": ["In–F 1.94 Å, order 0.86"], "charges_e": ["In +0.80"], "dipole_D": 3.53, "symmetry_number": 2}, "H2": {"spin": "singlet", "reacting_bonds": ["H–H 0.76 Å, order 1.00"], "dipole_D": 0.0, "symmetry_number": 2}, "InH2F": {"spin": "singlet", "reacting_bonds": ["In–H 1.70 Å, order 0.95"], "charges_e": ["In +0.63"], "dipole_D": 3.07, "symmetry_number": 2}, "HF": {"spin": "singlet", "reacting_bonds": ["H–F 0.93 Å, order 0.97"], "dipole_D": 1.9, "symmetry_number": 1}}, "reaction_enthalpy_at_298_K_kJ_mol": {"ωB97M-V": 42.4, "PW6B95-D3(BJ)": 44.8, "PBE0-D3(BJ)": 37.1, "r²SCAN-D4": 52.6, "CCSD(T)": 43.8, "range": "15.5 kJ/mol, 35% of their mean size", "signs": "agree"}, "of_which_zero_point_kJ_mol": 8.6, "reaction_entropy_at_298_K_J_mol_K": 16.7, "ωB97M-V_reaction_free_energy_at_1_bar_kJ_mol": {"100 °C": 36.2, "200 °C": 34.7, "300 °C": 33.4, "400 °C": 32.2}, "paths": [{"whole_spin": "singlet", "tries": 192, "path": "The lowest found. A lower one may exist.", "stages": [{"saddle_between": "the reactants' complex and the products' complex, by descents in DFT", "imaginary_mode_cm-1": "1077i", "enthalpy_over_the_free_reactants_at_298_K_kJ_mol": {"ωB97M-V": 77.0, "PW6B95-D3(BJ)": 79.2, "PBE0-D3(BJ)": 67.3, "r²SCAN-D4": 66.8, "CCSD(T)": 81.9, "range": "15.1 kJ/mol, 20% of their mean size", "signs": "agree"}, "of_which_zero_point_kJ_mol": 9.2, "entropy_at_298_K_J_mol_K": -109.0, "parting": ["In–F 2.16 Å, order 0.43", "H–H 1.01 Å, order 0.46"], "forming": ["In–H 1.96 Å, order 0.47", "H–F 1.21 Å, order 0.37"], "other_bonds_between_the_two": ["In–H 2.02 Å, order 0.16"], "charge_on_the_first_reactants_atoms_e": -0.01, "structure_Å": "In 0.00 0.00 0.00; F 1.33 0.95 1.04; F 1.04 -0.60 -1.80; H -1.65 0.33 -0.13; H 0.69 -1.83 -0.07; H 0.99 -1.47 -0.96"}], "lowest_complexes_found": [{"what": "the products' complex", "enthalpy_over_the_free_reactants_at_298_K_kJ_mol": {"ωB97M-V": -21.7, "PW6B95-D3(BJ)": -16.5, "PBE0-D3(BJ)": -27.0, "r²SCAN-D4": -21.3, "range": "10.5 kJ/mol, 49% of their mean size", "signs": "agree"}, "entropy_at_298_K_J_mol_K": -109.1, "parting": ["In–F 2.33 Å, order 0.28", "H–H 3.20 Å, order 0.00"], "forming": ["In–H 1.69 Å, order 0.95", "H–F 1.02 Å, order 0.70"], "other_bonds_between_the_two": ["F–H 1.37 Å, order 0.26"], "charge_on_the_first_reactants_atoms_e": -0.04}]}], "rates": {"°C": [100, 200, 300, 400], "log10_rate_constant_cm3_per_molecule_and_s": {"ωB97M-V": [-22.6, -20.3, -18.8, -17.7], "PW6B95-D3(BJ)": [-22.9, -20.5, -19.0, -17.8], "PBE0-D3(BJ)": [-21.2, -19.2, -17.9, -16.9], "r²SCAN-D4": [-21.2, -19.2, -17.8, -16.9], "CCSD(T)": [-23.2, -20.8, -19.2, -18.1], "range": [2.0, 1.6, 1.4, 1.2]}, "ωB97M-V_log10_chance_per_collision": [-13.7, -11.5, -10.0, -9.0], "ωB97M-V_limited_at_300_°C_by": "a saddle", "ωB97M-V_tunnelling_factor_at_the_highest_saddle": [2.2, 1.6, 1.4, 1.3]}, "run_times": ["search over shapes, conformers and spins, with the learned potential OrbMol-v2, 4 runs (2 to 4 atoms): 11 to 15 s each on 4 vCPUs (AMD EPYC, Intel Xeon).", "ωB97X-D3(BJ) relaxations and vibrations, and single points in four functionals, in PySCF, 4 runs (2 to 4 atoms): 8 to 78 s each on 4 vCPUs (AMD EPYC).", "search for a reaction's path, with the learned potential OrbMol-v2, 2 runs (6 atoms): 101 to 197 s each on 16 vCPUs (AMD EPYC).", "ωB97X-D3(BJ) saddle search and vibrations, and single points in four functionals, in PySCF (6 atoms): 295 s on 4 vCPUs (AMD EPYC).", "ωB97X-D3(BJ) relaxation of a complex, its vibrations, and single points in four functionals, in PySCF (6 atoms): 133 s on 4 vCPUs (AMD EPYC).", "CCSD(T) in a triple-zeta basis, and MP2 in that and a quadruple-zeta one, in PySCF, 5 runs (2 to 6 atoms): 4 to 130 s each on 4 vCPUs (AMD EPYC)."]}